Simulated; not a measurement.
{"series": "Reactions of Ru(PhEt) in the gas: oxidative addition", "what_changes": "the other molecule", "about": "These values are gathered from the members' own records, and the series may have further members that aren't given here. A pair of members is compared in the methods that have both. The methods disagree on it if two put it in opposite orders, each by more than any stated margin, and it's otherwise too close to tell if one is within that margin. Signs are counted likewise. A percentage is null where the mean size is within the margin. Agreement between methods doesn't show that they're right.", "quantities": [{"quantity": "the reaction's enthalpy at 298 K, in kJ/mol", "methods_and_checks": ["Single points in def2-TZVPD in PySCF, on ωB97X-D3(BJ) structures (or in a few cases ωB97X-V's) that the learned potential OrbMol-v2 proposed, with harmonic thermal terms. Each is one reaction of free molecules in the gas, which was listed by rule, and the pair may react faster in another way. Against measurements on small molecules, ωB97M-V missed three of our five marks. Its reaction enthalpies are off by 7 kJ/mol on average (8%) in 27 cases with no transition metal, which passed, and by 20 (24%) in 14 with one, which missed. Its 16 rates of abstraction are off threefold on average, which passed. Its 12 other rates are off twentyfold, and their changes between like cases by 106%, which missed. The worst are its only two of transition metals: Ti(NMe2)4 with NH3 is ten million times too slow, for no known reason, and Fe(CO)4 with H2, which changes spin, 20,000 times too fast. Its 20 activation energies are off by 7 kJ/mol (42%), which missed. In that order CCSD(T), which lacks that Ti case, is off by 6%, 16%, elevenfold, eightfold and 21%. Four more cases have no calculated rate. Nearly all the rates are of silanes and germanes, and none is of Mo, W, Ru, Rh or Ir, nor of an exchange between centres, a silylation, an addition to an oxo or a transfer of O."], "members": [{"member": "Ru(PhEt) + CH3CH2I → Ru(C2H5)(PhEt)I (PhEt is ethylbenzene, C8H10) (Ru(PhEt) as a triplet)", "note": "Its own record has doubts.", "ωB97M-V": -299.5, "PW6B95-D3(BJ)": -303.8, "PBE0-D3(BJ)": -303.4, "r²SCAN-D4": -323.2}, {"member": "Ru(PhEt) + CH3OH → RuH(CH3O)(PhEt) (PhEt is ethylbenzene, C8H10) (Ru(PhEt) as a triplet)", "note": "Its own record has doubts.", "ωB97M-V": -150.3, "PW6B95-D3(BJ)": -152.3, "PBE0-D3(BJ)": -152.2, "r²SCAN-D4": -194.3}, {"member": "Ru(PhEt) + CH4 → RuH(PhEt)(CH3) (PhEt is ethylbenzene, C8H10) (Ru(PhEt) as a triplet)", "ωB97M-V": -75.2, "PW6B95-D3(BJ)": -71.3, "PBE0-D3(BJ)": -77.3, "r²SCAN-D4": -102.9}, {"member": "Ru(PhEt) + Cl2 → Ru(PhEt)Cl2 (PhEt is ethylbenzene, C8H10) (Ru(PhEt) as a triplet)", "note": "Its own record has doubts.", "ωB97M-V": -497.7, "PW6B95-D3(BJ)": -503.8, "PBE0-D3(BJ)": -504.9, "r²SCAN-D4": -541.3}, {"member": "Ru(PhEt) + GeH4 → RuH(GeH3)(PhEt) (PhEt is ethylbenzene, C8H10) (Ru(PhEt) as a triplet)", "note": "Its own record has doubts.", "ωB97M-V": -231.0, "PW6B95-D3(BJ)": -233.1, "PBE0-D3(BJ)": -239.6, "r²SCAN-D4": -262.5}, {"member": "Ru(PhEt) + H2 → RuH2(PhEt) (PhEt is ethylbenzene, C8H10) (Ru(PhEt) as a triplet)", "note": "Its own record has doubts.", "ωB97M-V": -133.9, "PW6B95-D3(BJ)": -126.6, "PBE0-D3(BJ)": -135.0, "r²SCAN-D4": -154.8}, {"member": "Ru(PhEt) + H2O → RuH(PhEt)(OH) (PhEt is ethylbenzene, C8H10) (Ru(PhEt) as a triplet)", "note": "Its own record has doubts.", "ωB97M-V": -150.4, "PW6B95-D3(BJ)": -151.2, "PBE0-D3(BJ)": -150.9, "r²SCAN-D4": -190.7}, {"member": "Ru(PhEt) + H2S → RuH(PhEt)(SH) (PhEt is ethylbenzene, C8H10) (Ru(PhEt) as a triplet)", "note": "Its own record has doubts.", "ωB97M-V": -227.2, "PW6B95-D3(BJ)": -233.7, "PBE0-D3(BJ)": -239.3, "r²SCAN-D4": -269.8}, {"member": "Ru(PhEt) + HBr → RuH(PhEt)Br (PhEt is ethylbenzene, C8H10) (Ru(PhEt) as a triplet)", "note": "Its own record has doubts.", "ωB97M-V": -249.7, "PW6B95-D3(BJ)": -253.3, "PBE0-D3(BJ)": -254.6, "r²SCAN-D4": -280.6}, {"member": "Ru(PhEt) + HCl → RuH(PhEt)Cl (PhEt is ethylbenzene, C8H10) (Ru(PhEt) as a triplet)", "note": "Its own record has doubts.", "ωB97M-V": -230.0, "PW6B95-D3(BJ)": -232.9, "PBE0-D3(BJ)": -233.6, "r²SCAN-D4": -263.2}, {"member": "Ru(PhEt) + HF → RuH(PhEt)F (PhEt is ethylbenzene, C8H10) (Ru(PhEt) as a triplet)", "note": "Its own record has doubts.", "ωB97M-V": -162.8, "PW6B95-D3(BJ)": -163.7, "PBE0-D3(BJ)": -160.2, "r²SCAN-D4": -202.1}, {"member": "Ru(PhEt) + HI → RuH(PhEt)I (PhEt is ethylbenzene, C8H10) (Ru(PhEt) as a triplet)", "note": "Its own record has doubts.", "ωB97M-V": -261.5, "PW6B95-D3(BJ)": -267.0, "PBE0-D3(BJ)": -269.3, "r²SCAN-D4": -292.0}, {"member": "Ru(PhEt) + N2H4 → Ru(PhEt)(NH2)2 (PhEt is ethylbenzene, C8H10) (Ru(PhEt) as a triplet)", "note": "Its own record has doubts.", "ωB97M-V": -311.0, "PW6B95-D3(BJ)": -321.0, "PBE0-D3(BJ)": -321.4, "r²SCAN-D4": -372.7}, {"member": "Ru(PhEt) + NH3 → RuH(PhEt)(NH2) (PhEt is ethylbenzene, C8H10) (Ru(PhEt) as a triplet)", "note": "Its own record has doubts.", "ωB97M-V": -156.6, "PW6B95-D3(BJ)": -158.6, "PBE0-D3(BJ)": -162.5, "r²SCAN-D4": -197.9}, {"member": "Ru(PhEt) + PH3 → RuH(PhEt)(PH2) (PhEt is ethylbenzene, C8H10) (Ru(PhEt) as a triplet)", "note": "Its own record has doubts.", "ωB97M-V": -205.6, "PW6B95-D3(BJ)": -214.9, "PBE0-D3(BJ)": -224.9, "r²SCAN-D4": -256.8}, {"member": "Ru(PhEt) + SiH2Cl2 → Ru(SiH2Cl)(PhEt)Cl (PhEt is ethylbenzene, C8H10) (Ru(PhEt) as a triplet)", "note": "Its own record has doubts. ", "ωB97M-V": -203.3, "PW6B95-D3(BJ)": -210.7, "PBE0-D3(BJ)": -209.3, "r²SCAN-D4": -230.0}, {"member": "Ru(PhEt) + SiH2Cl2 → RuH(SiHCl2)(PhEt) (PhEt is ethylbenzene, C8H10) (Ru(PhEt) as a triplet)", "note": "Its own record has doubts.", "ωB97M-V": -249.5, "PW6B95-D3(BJ)": -252.6, "PBE0-D3(BJ)": -256.0, "r²SCAN-D4": -275.6}, {"member": "Ru(PhEt) + SiHCl3 → RuH(SiCl3)(PhEt) (PhEt is ethylbenzene, C8H10) (Ru(PhEt) as a triplet)", "note": "Its own record has doubts.", "ωB97M-V": -253.5, "PW6B95-D3(BJ)": -256.2, "PBE0-D3(BJ)": -260.2, "r²SCAN-D4": -279.2}], "agreement": {"margin": 4.0, "all methods": {"on_each_member's_sign": {"agree": 18, "disagree": 0}, "on_each_pair's_order": {"agree": 143, "disagree": 0, "too_close_to_tell": 10}}, "PW6B95-D3(BJ) against ωB97M-V": {"on_each_member's_sign": {"agree": 18, "disagree": 0}, "on_each_pair's_order": {"agree": 145, "disagree": 0, "too_close_to_tell": 8}, "mean_difference": -3.22, "mean_absolute_difference_as_percent_of_the_mean_size": 2.0, "mean_absolute_difference_in_changes_between_members_as_percent_of_their_mean_size": 4.8}, "PBE0-D3(BJ) against ωB97M-V": {"on_each_member's_sign": {"agree": 18, "disagree": 0}, "on_each_pair's_order": {"agree": 144, "disagree": 0, "too_close_to_tell": 9}, "mean_difference": -5.88, "mean_absolute_difference_as_percent_of_the_mean_size": 2.7, "mean_absolute_difference_in_changes_between_members_as_percent_of_their_mean_size": 5.7}, "r²SCAN-D4 against ωB97M-V": {"on_each_member's_sign": {"agree": 18, "disagree": 0}, "on_each_pair's_order": {"agree": 144, "disagree": 0, "too_close_to_tell": 9}, "mean_difference": -35.6, "mean_absolute_difference_as_percent_of_the_mean_size": 15.8, "mean_absolute_difference_in_changes_between_members_as_percent_of_their_mean_size": 12.5}}}, {"quantity": "the enthalpy of the fastest path's highest saddle over the free reactants at 298 K, in kJ/mol", "methods_and_checks": ["Single points in def2-TZVPD in PySCF, on ωB97X-D3(BJ) structures (or in a few cases ωB97X-V's) that the learned potential OrbMol-v2 proposed, with harmonic thermal terms. Each is one reaction of free molecules in the gas, which was listed by rule, and the pair may react faster in another way. Against measurements on small molecules, ωB97M-V missed three of our five marks. Its reaction enthalpies are off by 7 kJ/mol on average (8%) in 27 cases with no transition metal, which passed, and by 20 (24%) in 14 with one, which missed. Its 16 rates of abstraction are off threefold on average, which passed. Its 12 other rates are off twentyfold, and their changes between like cases by 106%, which missed. The worst are its only two of transition metals: Ti(NMe2)4 with NH3 is ten million times too slow, for no known reason, and Fe(CO)4 with H2, which changes spin, 20,000 times too fast. Its 20 activation energies are off by 7 kJ/mol (42%), which missed. In that order CCSD(T), which lacks that Ti case, is off by 6%, 16%, elevenfold, eightfold and 21%. Four more cases have no calculated rate. Nearly all the rates are of silanes and germanes, and none is of Mo, W, Ru, Rh or Ir, nor of an exchange between centres, a silylation, an addition to an oxo or a transfer of O."], "members": [{"member": "Ru(PhEt) + CH3OH → RuH(CH3O)(PhEt) (PhEt is ethylbenzene, C8H10) (Ru(PhEt) as a triplet)", "note": "Its own record has doubts.", "ωB97M-V": -1.3, "PW6B95-D3(BJ)": -5.4, "PBE0-D3(BJ)": -6.2, "r²SCAN-D4": -36.4}, {"member": "Ru(PhEt) + GeH4 → RuH(GeH3)(PhEt) (PhEt is ethylbenzene, C8H10) (Ru(PhEt) as a triplet)", "note": "Its own record has doubts.", "ωB97M-V": -107.5, "PW6B95-D3(BJ)": -103.2, "PBE0-D3(BJ)": -115.1, "r²SCAN-D4": -135.2}, {"member": "Ru(PhEt) + H2O → RuH(PhEt)(OH) (PhEt is ethylbenzene, C8H10) (Ru(PhEt) as a triplet)", "note": "Its own record has doubts.", "ωB97M-V": 28.7, "PW6B95-D3(BJ)": 23.7, "PBE0-D3(BJ)": 20.0, "r²SCAN-D4": -10.3}, {"member": "Ru(PhEt) + H2S → RuH(PhEt)(SH) (PhEt is ethylbenzene, C8H10) (Ru(PhEt) as a triplet)", "note": "Its own record has doubts.", "ωB97M-V": -80.1, "PW6B95-D3(BJ)": -83.6, "PBE0-D3(BJ)": -91.2, "r²SCAN-D4": -105.1}, {"member": "Ru(PhEt) + NH3 → RuH(PhEt)(NH2) (PhEt is ethylbenzene, C8H10) (Ru(PhEt) as a triplet)", "note": "Its own record has doubts.", "ωB97M-V": 17.1, "PW6B95-D3(BJ)": 14.1, "PBE0-D3(BJ)": 3.4, "r²SCAN-D4": -28.1}], "agreement": {"margin": 4.0, "all methods": {"on_each_member's_sign": {"agree": 2, "disagree": 2, "too_close_to_tell": 1}, "on_each_pair's_order": {"agree": 10, "disagree": 0}}, "PW6B95-D3(BJ) against ωB97M-V": {"on_each_member's_sign": {"agree": 4, "disagree": 0, "too_close_to_tell": 1}, "on_each_pair's_order": {"agree": 10, "disagree": 0}, "mean_difference": -2.26, "mean_absolute_difference_as_percent_of_the_mean_size": 8.5, "mean_absolute_difference_in_changes_between_members_as_percent_of_their_mean_size": 5.3}, "PBE0-D3(BJ) against ωB97M-V": {"on_each_member's_sign": {"agree": 3, "disagree": 0, "too_close_to_tell": 2}, "on_each_pair's_order": {"agree": 10, "disagree": 0}, "mean_difference": -9.2, "mean_absolute_difference_as_percent_of_the_mean_size": 19.6, "mean_absolute_difference_in_changes_between_members_as_percent_of_their_mean_size": 5.7}, "r²SCAN-D4 against ωB97M-V": {"on_each_member's_sign": {"agree": 2, "disagree": 2, "too_close_to_tell": 1}, "on_each_pair's_order": {"agree": 10, "disagree": 0}, "mean_difference": -34.4, "mean_absolute_difference_as_percent_of_the_mean_size": 73.3, "mean_absolute_difference_in_changes_between_members_as_percent_of_their_mean_size": 14.0}}}]}